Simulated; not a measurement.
{"formula": "Ba4RhTi3O12", "space_group": "P3m1", "property": "band gap", "method": {"name": "HSE06, without phonons or spin–orbit coupling", "program": "dft", "known_error": "In our tests HSE06 and r²SCAN disagreed on which magnets are half-metals, as on Co₂MnSi and Co₂FeSi, and we have no test of one spin's gap against measurement."}, "notes": ["HSE06 exaggerates a metal's splitting of the spins, and can make a half-metal of one that really has no such gap, or no moments.", "The calculation keeps the crystal's symmetry, so it could miss a gap that needs orbitals or charges to order, or atoms to pair.", "Spin–orbit coupling, which is left out, can open a gap in a partly filled 4d or 5d shell.", "An atomic sphere holds only a third to three quarters of a 4d or 5d ion's spin.", "The remaining notes are on the crystal's structure and ground state.", "Without a U, r²SCAN can turn an insulating oxide or halide with moments into a metal.", "r²SCAN can give a metal moments that are too large, or that the real one lacks, and can choose the wrong order."], "caution": "The crystal's structure or ground state is in some doubt; see the notes after the results.", "structure": {"cell": {"a": 5.723, "c": 28.063}, "sites": [["Ba", "1a", 0, 0, 0], ["Ba", "1a", 0, 0, 0.1549], ["Ba", "1a", 0, 0, 0.4986], ["Ba", "1a", 0, 0, 0.6541], ["Ba", "1b", "1/3", "2/3", 0.2497], ["Ba", "1b", "1/3", "2/3", 0.4033], ["Ba", "1b", "1/3", "2/3", 0.7477], ["Ba", "1b", "1/3", "2/3", 0.9048], ["Ba", "1c", "2/3", "1/3", 0.0774], ["Ba", "1c", "2/3", "1/3", 0.3251], ["Ba", "1c", "2/3", "1/3", 0.5767], ["Ba", "1c", "2/3", "1/3", 0.8261], ["Rh", "1a", 0, 0, 0.2806], ["Rh", "1a", 0, 0, 0.7791], ["Rh", "1b", "1/3", "2/3", 0.6223], ["Ti", "1a", 0, 0, 0.3734], ["Ti", "1a", 0, 0, 0.8767], ["Ti", "1b", "1/3", "2/3", 0.0313], ["Ti", "1b", "1/3", "2/3", 0.127], ["Ti", "1b", "1/3", "2/3", 0.5265], ["Ti", "1c", "2/3", "1/3", 0.2041], ["Ti", "1c", "2/3", "1/3", 0.45], ["Ti", "1c", "2/3", "1/3", 0.7005], ["Ti", "1c", "2/3", "1/3", 0.9541], ["O", "3d", 0.1504, 0.8496, 0.8246], ["O", "3d", 0.1527, 0.8473, 0.3276], ["O", "3d", 0.1827, 0.8173, 0.5753], ["O", "3d", 0.1838, 0.8162, 0.0742], ["O", "3d", 0.4997, 0.5003, 0.1591], ["O", "3d", 0.5006, 0.4994, 0.4912], ["O", "3d", 0.5027, 0.4973, 0.9896], ["O", "3d", 0.5028, 0.4972, 0.6613], ["O", "3d", 0.8289, 0.1711, 0.2397], ["O", "3d", 0.8312, 0.1688, 0.74], ["O", "3d", 0.8319, 0.1681, 0.4114], ["O", "3d", 0.8335, 0.1665, 0.9091]], "relaxed_in": "r²SCAN", "starting_structure": "a guess, made by putting other elements into another crystal's structure, and relaxing or resizing it with learned potentials"}, "values": {"band_gap_eV": 0.0, "gap_of_one_spin_eV": 2.86, "sizes_of_the_largest_moments_within_atomic_spheres_μB": {"Rh": 0.75, "O": 0.14}}, "ground_state": {"method": "r²SCAN", "program": "dft", "energy_above_hull_meV_per_atom": 0, "band_gap_eV": 0.0, "magnetic_order": "ferromagnetic", "kind_of_order_is_decided_in_this_method": false}, "notes_on_the_results": {"notes": ["It is a half-metal in HSE06: the majority spin has a gap of 2.86 eV, with the Fermi level about 0.3 eV above the gap's lower edge.", "In r²SCAN it is a half-metal too.", "The remaining notes are on the crystal's structure and ground state.", "The magnetic order is undecided, since the lowest states are too close to rank with confidence.", "The Rh ions lie on a symmetry axis and, by a rough count from the net moment, may have their d level partly filled. Uniform strains that split it led to no clearly lower state, but no run started from a Jahn–Teller distortion that alternates from ion to ion. So r²SCAN could have missed a gap that needs such a distortion, or an order of the orbitals or charges.", "The ground state's Fermi level lies about 0.3 eV below a gap of about 1.2 eV, with 3 holes between them for every 60 atoms.", "The ground state leaves out spin–orbit coupling, which is strong on Rh, and can change or remove the moments, and with them the order and any gap."]}, "run_times": {"this_property": ["HSE06 single point with band energies, 2 runs (60 atoms, 9 k-points, bands at 7 k-points, spin-polarised): 17 to 18 min each on 32 vCPUs (AMD EPYC).", "PBEsol+U single point, 7 runs (60 atoms, 9 k-points, spin-polarised): 6.2 to 12 min each on 4 vCPUs (AMD EPYC), summing to 63 min.", "PBEsol+U search for the lowest filling of the orbitals (60 atoms, 9 k-points, spin-polarised, light settings): 9.7 min on 16 vCPUs (AMD EPYC).", "PBEsol+U single point, with its SCF unconverged (60 atoms, 9 k-points, spin-polarised): 20 min on 4 vCPUs (AMD EPYC).", "Together these used 27 vCPU-hours."]}}